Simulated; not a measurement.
{"material": "Cmmm Nb₅B₆(010) on R-3m La₂GeI₂(0001)", "family": "metals on semiconductors and insulators", "design": {"substrate": "La2GeI2", "film": "Nb5B6", "fit": 1}, "method": "One abrupt interface between two stoichiometric slabs in vacuum, at 0 K, with the film strained to the substrate. Indices are on the axes of each space group's standard setting. Each crystal was relaxed beforehand in r²SCAN+rVV10 in VASP. The learned potential PET-MAD ranked its faces and endings, and with D3 chose the arrangement, and but for magnetic metals and some other magnets set the film's thinning and inner displacements and each slab's far face, which DFT holds as they are. r²SCAN+rVV10 in our DFT code (PAW, 480 eV, dipole correction) relaxed up to 6 Å on each side of the interface, and the same atoms of each slab alone, for up to three pairs of endings. The values are those of the pair with the highest work of separation less the cost of its two cuts, which is the potential's less what the bare slabs gain in DFT. Band edges are those of the unstrained bulk crystals in HSE06, plus any spin–orbit shift from r²SCAN in VASP, lined up by the atoms' potentials in each slab's middle, and followed to the interface along any field there.", "check_against_measurements": {"summary": "The barriers were compared with published measurements on 249 pairs, whatever face was measured and with a pair's two barriers related by its measured gap, and were 0.45 eV off for electrons and 0.53 for holes (root mean square), with the largest misses on wide gaps. Their differences between two substrates under one metal beat predicting none, though for electrons only narrowly without the gaps of over 5 eV, but those between two metals on one substrate didn't: they were 0.44 eV off against 0.38, though 70% of those measured at 0.2 eV or more had the right sign. The works were compared with those of 62 pairs, mostly from liquid drops on ceramics or glass and then raised by 28% (the median by which the solid metals' calculated surface energies exceed their liquids' measured surface tensions), and were 0.76 J/m² too high on average, most of all on nitrides, SiC and diamond, and their differences were worse than predicting none (1.04 against 0.54 J/m²). The dipole is unchecked. Where two metals' barriers were calculated to differ by 0.65 eV or more, the measured difference was typically a third of that, so a ranking of metals is the calculation's, and may not hold in real contacts. The 25 electron barriers that were calculated at 0.6 eV or less, with 1.5 eV or more for holes, were 0.5 eV too low on average. About a fifth of the library was added after this comparison: most of its magnets, ordered alloys and semimetals, every crystal of over 24 atoms, and those with Pr, Nd or a noble gas. Eleven electron barriers with those metals, seven of them Cr's, were then 0.77 eV off, or 0.43 without Cr on BN, which was 2.2 eV too low. Three more were stopped unfinished.", "properties": {"electron barrier": {"bar": "missed, with an error in a change of substrate of 0.63 eV, against a bar of 0.40 and 1.31 for predicting no change", "least_change_taken_as_resolved": "0.65 eV"}, "hole barrier": {"bar": "missed, with an error in a change of substrate of 0.80 eV, against a bar of 0.40 and 1.71 for predicting no change", "least_change_taken_as_resolved": "0.8 eV"}}, "failed": {"a barrier's change between two metals on one substrate": "an error of 0.44 eV, against a bar of 0.40 and 0.38 for predicting no change", "work of separation": "an error in a change of 1.04 J/m², against a bar of 0.45 and 0.54 for predicting no change"}}, "known_limit": "Against measurements of liquid metals on crystals with a gap, this method's works of separation did worse than predicting no change. They are those of ideal, clean faces, and can be many times the measured ones, above all on diamond, SiC and nitrides. Our DFT code often warns that a k-mesh, which is shifted off Γ, lacks the crystal's symmetry. For 107 bulk crystals with that warning, the HSE06 gaps were within 0.1 eV of VASP's. Its effect on the slabs is untested.", "warnings": ["Nothing tests how far the two crystals would react in time, or whether this interface could be grown. Other faces, endings or oxygen contents can give very different values."], "caution": "Some of these results are doubtful; see the notes after them.", "substrate": {"formula": "La2GeI2", "space_group": "R-3m", "lattice_lengths_A": [4.477, 4.477, 32.445], "face": "(0001)", "cells_in_the_ending": 1, "outer_planes_before_relaxing": "I, La at 2.1 Å", "on_the_relaxed_bare_face": "each element's outermost atom lies at a depth of 0.0 Å for I, 2.1 Å for La and 3.8 Å for Ge", "hse06_gap_eV": 0.64, "r2scan_rvv10_gap_without_spin_orbit_coupling_eV": 0.61, "spin_orbit_coupling_included": true, "bare_ionisation_energy_eV": 5.1, "bare_electron_affinity_eV": 4.47}, "film": {"formula": "Nb5B6", "space_group": "Cmmm", "lattice_lengths_A": [3.152, 22.757, 3.299], "face": "(010)", "cells_in_the_ending": 1, "outer_planes_before_relaxing": "Nb, B at 0.7 Å, B at 1.8 Å, Nb at 2.5 Å", "on_the_relaxed_bare_face": "each element's outermost atom lies at a depth of 0.0 Å for Nb and 0.7 Å for B", "note": "The lattice lengths are the unstrained crystal's, and the bare levels the strained film's.", "bare_work_function_eV": 4.01}, "fit": "5 cells of Nb₅B₆(010) on 3 of La₂GeI₂(0001), with [10-1] along [1-210], in 52.1 Å² and 155 atoms; the film is strained by +3.1% and −2.9% in the plane and +0.2% along its normal", "values": {"electron_barrier_eV": -0.09, "hole_barrier_eV": 0.73, "work_of_separation_J_per_m2": 0.97, "shortest_distance_across_A": 2.88, "interface_dipole_eV": -0.36}, "standard_errors": {"work_of_separation_J_per_m2": 0.01, "electron_barrier_eV": 0.2, "hole_barrier_eV": 0.2, "interface_dipole_eV": 0.2, "shortest_distance_across_A": 0.01}, "definitions": {"electron_barrier_eV": "The substrate's conduction edge less the Fermi level.", "hole_barrier_eV": "The Fermi level less the substrate's valence edge.", "work_of_separation_J_per_m2": "The energy to part the interface into two relaxed slabs, with the film still strained.", "shortest_distance_across_A": "The shortest distance between an atom of the substrate and one of the film.", "interface_dipole_eV": "How far joining raises the film's levels against the substrate's, from where a common vacuum level puts them.", "standard_errors": "Rough allowances for tied endings, a field in a slab, charge in r²SCAN's bands or a semimetal's gap on the k-mesh. They aren't statistical, and leave out the method's own error."}, "search": ["the learned potential PET-MAD, with D3's dispersion, relaxed 32 placings of 2 pairs of endings, and has a work of separation of 0.90 J/m² for this one", "La₂GeI₂ ends, before relaxing and in one cell of its face, in I, La at 2.1 Å", "Nb₅B₆ ends, before relaxing and in one cell of its face, in Nb, B at 0.7 Å, B at 1.8 Å, Nb at 2.5 Å"], "other_endings": ["in the same DFT with Nb₅B₆ ending in Nb, B at 0.7 Å, B at 1.7 Å, Nb at 2.6 Å, which ranks 0.01 J/m² behind: electron barrier −0.12 eV, hole barrier 0.75 eV, dipole −0.34 eV and work of separation 0.96 J/m², with a bare work function of 4.02 eV for Nb₅B₆ and Nb–I nearest across (its joined cell's furthest atom, of I, moved 0.24 Å; less sure, for charge in r²SCAN's own bands and a negative barrier)", "another pair of endings ties with the first, in this ranking or in the potential's alone, so its values could have come first"], "bonding": "shortest distance across 2.88 Å (Nb–I, the film's atom first); contacts within 1.17 times their covalent radii and 0.7 Å of both atoms' shortest: Nb–I 9.6 per nm² at 2.88–3.17 Å", "structure": {"cell_A": [[4.477, 0.0, 0.0], [-2.239, 11.632, 0.0], [0.0, 0.0, 67.2]], "symbols": "I La Ge La I I La Ge La I I La Ge La I I La Ge La I I La Ge La I I La Ge La I I La Ge La I I La Ge La I I La Ge La I Nb B B Nb B B Nb Nb B B Nb Nb B B Nb B B Nb Nb B B Nb Nb B B Nb B B Nb Nb B B Nb Nb B B Nb B B Nb Nb B B Nb Nb B B Nb B B Nb Nb B B Nb Nb B B Nb B B Nb Nb B B Nb Nb B B Nb B B Nb Nb B B Nb Nb B B Nb B B Nb Nb B B Nb Nb B B Nb B B Nb Nb B B Nb Nb B B Nb B B Nb Nb B B Nb", "substrate_atoms": 45, "positions_from_the_learned_potential_A": [[2.24, 3.88, 7.23], [2.24, 1.29, 9.31], [-0.0, 2.59, 10.98], [2.24, 3.88, 12.66], [2.24, 1.29, 14.73], [-0.0, 2.58, 18.07], [0.0, 0.0, 20.13], [2.24, 1.29, 21.8], [-0.0, 2.58, 23.48], [0.0, 0.0, 25.54], [2.24, 1.29, 28.88], [0.0, 2.58, 30.94], [4.47, 0.01, 32.68], [2.24, 1.29, 34.26], [-0.05, 2.67, 36.43], [-0.0, 7.76, 7.23], [-0.0, 5.17, 9.31], [2.24, 6.47, 10.98], [-0.0, 7.75, 12.66], [0.0, 5.17, 14.73], [2.24, 6.46, 18.07], [2.24, 3.88, 20.13], [0.0, 5.17, 21.8], [2.24, 6.46, 23.48], [2.24, 3.88, 25.54], [-0.0, 5.17, 28.88], [2.24, 6.46, 30.94], [2.25, 3.86, 32.65], [0.02, 5.18, 34.18], [2.37, 6.46, 36.34], [-0.0, 0.01, 7.23], [2.24, 9.05, 9.31], [-0.0, 10.34, 10.98], [2.24, 11.63, 12.66], [2.24, 9.05, 14.73], [-0.0, 10.34, 18.07], [0.0, 7.75, 20.13], [2.24, 9.05, 21.8], [-0.0, 10.34, 23.48], [0.0, 7.75, 25.54], [2.24, 9.05, 28.88], [0.0, 10.34, 30.94], [-0.01, 7.76, 32.63], [2.22, 9.04, 34.19], [-0.13, 10.23, 36.45], [3.22, 4.08, 59.97], [3.22, 1.75, 59.27], [-0.13, 2.92, 58.32], [2.11, 2.92, 57.42], [-0.13, 2.92, 56.52], [0.99, 4.09, 55.56], [3.23, 4.09, 54.83], [3.23, 1.76, 53.0], [3.23, 4.09, 52.25], [-0.13, 5.25, 51.21], [-0.13, 2.92, 50.46], [2.11, 2.92, 48.64], [-0.13, 2.92, 47.9], [3.23, 1.76, 46.93], [3.23, 4.09, 46.03], [0.99, 4.09, 45.13], [-0.13, 2.92, 44.17], [2.11, 2.92, 43.44], [-0.13, 2.92, 41.59], [2.11, 2.93, 40.84], [3.2, 4.08, 39.85], [3.28, 1.77, 39.13], [-1.25, 8.74, 59.97], [3.22, 6.41, 59.27], [-0.13, 7.57, 58.32], [2.11, 7.57, 57.42], [-0.13, 7.57, 56.52], [0.99, 8.74, 55.56], [-1.25, 8.74, 54.83], [3.23, 6.41, 53.0], [-1.25, 8.74, 52.25], [-0.13, 9.9, 51.21], [-0.13, 7.58, 50.46], [2.11, 7.58, 48.64], [-0.13, 7.58, 47.9], [3.23, 6.41, 46.93], [-1.25, 8.74, 46.03], [0.99, 8.74, 45.13], [-0.13, 7.58, 44.17], [2.11, 7.58, 43.44], [-0.14, 7.57, 41.6], [2.09, 7.58, 40.86], [-1.28, 8.72, 39.84], [3.17, 6.4, 39.14], [0.99, 6.41, 59.97], [0.99, 4.08, 59.27], [2.11, 5.25, 58.32], [-0.13, 5.25, 57.42], [2.11, 5.25, 56.52], [3.23, 6.41, 55.56], [0.99, 6.41, 54.83], [0.99, 4.09, 53.0], [0.99, 6.41, 52.25], [2.11, 7.58, 51.21], [2.11, 5.25, 50.46], [-0.13, 5.25, 48.64], [2.11, 5.25, 47.9], [0.99, 4.09, 46.93], [0.99, 6.41, 46.03], [3.23, 6.41, 45.13], [2.11, 5.25, 44.17], [-0.13, 5.25, 43.43], [2.1, 5.25, 41.59], [-0.14, 5.24, 40.84], [0.94, 6.4, 39.85], [0.96, 4.05, 39.12], [0.99, 1.76, 59.97], [-1.25, 11.06, 59.27], [2.11, 0.59, 58.32], [4.34, 0.59, 57.42], [2.11, 0.6, 56.52], [3.23, 1.76, 55.56], [0.99, 1.76, 54.83], [-1.25, 11.07, 53.0], [0.99, 1.76, 52.25], [2.11, 2.92, 51.21], [2.11, 0.6, 50.46], [4.35, 0.6, 48.64], [2.11, 0.6, 47.9], [-1.25, 11.07, 46.93], [0.99, 1.76, 46.03], [3.23, 1.76, 45.13], [2.11, 0.6, 44.17], [4.35, 0.6, 43.44], [2.12, 0.6, 41.6], [-0.11, 0.6, 40.86], [1.03, 1.76, 39.86], [-1.19, 11.05, 39.15], [0.99, 11.06, 59.97], [0.99, 8.73, 59.27], [2.11, 9.9, 58.32], [-0.13, 9.9, 57.42], [2.11, 9.9, 56.52], [-1.25, 11.06, 55.56], [0.99, 11.07, 54.83], [0.99, 8.74, 53.0], [0.99, 11.07, 52.25], [4.35, 0.6, 51.21], [2.11, 9.9, 50.46], [-0.13, 9.9, 48.64], [2.11, 9.9, 47.9], [0.99, 8.74, 46.93], [0.99, 11.07, 46.03], [-1.25, 11.07, 45.13], [2.11, 9.9, 44.17], [-0.13, 9.9, 43.44], [2.12, 9.9, 41.6], [-0.12, 9.9, 40.88], [1.03, 11.07, 39.85], [0.95, 8.76, 39.13]], "relaxed_positions_A": [[2.24, 3.88, 7.23], [2.24, 1.29, 9.31], [-0.0, 2.59, 10.98], [2.24, 3.88, 12.66], [2.24, 1.29, 14.73], [0.0, 2.58, 18.07], [0.0, 0.0, 20.13], [2.24, 1.29, 21.8], [0.0, 2.58, 23.48], [0.0, 0.0, 25.54], [2.24, 1.29, 28.88], [0.0, 2.58, 30.94], [4.48, 0.02, 32.68], [2.24, 1.29, 34.28], [-0.04, 2.71, 36.47], [-0.0, 7.76, 7.23], [-0.0, 5.17, 9.31], [2.24, 6.47, 10.98], [0.0, 7.75, 12.66], [0.0, 5.17, 14.73], [2.24, 6.46, 18.07], [2.24, 3.88, 20.13], [0.0, 5.17, 21.8], [2.24, 6.46, 23.48], [2.24, 3.88, 25.54], [0.0, 5.17, 28.88], [2.24, 6.46, 30.94], [2.25, 3.86, 32.64], [0.02, 5.17, 34.2], [2.33, 6.47, 36.34], [-0.0, 0.01, 7.23], [2.24, 9.05, 9.31], [-0.0, 10.34, 10.98], [2.24, 11.63, 12.66], [2.24, 9.05, 14.73], [0.0, 10.34, 18.07], [0.0, 7.75, 20.13], [2.24, 9.05, 21.8], [0.0, 10.34, 23.48], [0.0, 7.75, 25.54], [2.24, 9.05, 28.88], [0.0, 10.34, 30.94], [-0.01, 7.77, 32.63], [2.22, 9.04, 34.21], [-0.07, 10.2, 36.46], [3.22, 4.09, 59.96], [3.22, 1.76, 59.26], [-0.13, 2.93, 58.31], [2.11, 2.93, 57.41], [-0.13, 2.93, 56.51], [0.99, 4.09, 55.55], [3.23, 4.09, 54.82], [3.23, 1.77, 52.99], [3.23, 4.09, 52.24], [-0.13, 5.26, 51.2], [-0.13, 2.93, 50.45], [2.11, 2.93, 48.63], [-0.13, 2.93, 47.89], [3.23, 1.77, 46.92], [3.23, 4.09, 46.02], [0.99, 4.09, 45.12], [-0.13, 2.93, 44.16], [2.11, 2.93, 43.42], [-0.14, 2.93, 41.58], [2.1, 2.94, 40.78], [3.2, 4.1, 39.82], [3.27, 1.81, 39.07], [-1.25, 8.74, 59.96], [3.22, 6.41, 59.26], [-0.13, 7.58, 58.31], [2.11, 7.58, 57.41], [-0.13, 7.58, 56.51], [0.99, 8.75, 55.55], [-1.25, 8.75, 54.82], [3.23, 6.42, 52.99], [-1.25, 8.75, 52.24], [-0.13, 9.91, 51.2], [-0.13, 7.58, 50.45], [2.11, 7.58, 48.63], [-0.13, 7.58, 47.89], [3.23, 6.42, 46.92], [-1.25, 8.75, 46.02], [0.99, 8.75, 45.12], [-0.13, 7.58, 44.16], [2.11, 7.58, 43.42], [-0.13, 7.58, 41.57], [2.11, 7.57, 40.8], [-1.26, 8.74, 39.82], [3.21, 6.4, 39.09], [0.99, 6.42, 59.96], [0.99, 4.09, 59.26], [2.11, 5.25, 58.31], [-0.13, 5.25, 57.41], [2.11, 5.26, 56.51], [3.23, 6.42, 55.55], [0.99, 6.42, 54.82], [0.99, 4.09, 52.99], [0.99, 6.42, 52.24], [2.11, 7.58, 51.2], [2.11, 5.26, 50.45], [-0.13, 5.26, 48.63], [2.11, 5.26, 47.89], [0.99, 4.09, 46.92], [0.99, 6.42, 46.02], [3.23, 6.42, 45.12], [2.11, 5.26, 44.16], [-0.13, 5.25, 43.42], [2.11, 5.25, 41.58], [-0.13, 5.24, 40.8], [0.96, 6.41, 39.82], [0.94, 4.07, 39.04], [0.99, 1.76, 59.96], [-1.25, 11.07, 59.26], [2.11, 0.6, 58.31], [4.35, 0.6, 57.41], [2.11, 0.6, 56.51], [3.23, 1.77, 55.55], [0.99, 1.77, 54.82], [-1.25, 11.07, 52.99], [0.99, 1.77, 52.24], [2.11, 2.93, 51.2], [2.11, 0.6, 50.45], [4.35, 0.6, 48.63], [2.11, 0.6, 47.89], [-1.25, 11.07, 46.92], [0.99, 1.77, 46.02], [3.23, 1.77, 45.12], [2.11, 0.6, 44.16], [4.35, 0.61, 43.42], [2.11, 0.61, 41.57], [-0.12, 0.62, 40.8], [1.01, 1.77, 39.82], [-1.21, 11.07, 39.08], [0.99, 11.07, 59.96], [0.99, 8.74, 59.26], [2.11, 9.91, 58.31], [-0.13, 9.91, 57.41], [2.11, 9.91, 56.51], [-1.25, 11.07, 55.55], [0.99, 11.07, 54.82], [0.99, 8.75, 52.99], [0.99, 11.07, 52.24], [4.35, 0.6, 51.2], [2.11, 9.91, 50.45], [-0.13, 9.91, 48.63], [2.11, 9.91, 47.89], [0.99, 8.75, 46.92], [0.99, 11.07, 46.02], [-1.25, 11.07, 45.12], [2.11, 9.91, 44.16], [-0.13, 9.91, 43.42], [2.11, 9.91, 41.57], [-0.13, 9.91, 40.81], [1.03, 11.09, 39.82], [0.97, 8.76, 39.08]], "largest_force_eV_per_A": 0.039}, "notes_on_the_results": {"warnings": ["The Fermi level has reached r²SCAN's own conduction band, whose carriers hold it back, so the barriers are less sure. The edges are read just behind the relaxed atoms.", "A negative barrier's size isn't reliable, since the edges were corrected after the charge had settled, and the k-mesh misses the band's extremum. It means that there is little or no barrier, and that the other is about the gap."]}, "run_times": ["structure search with the learned potential PET-MAD and D3 (155 atoms): 139 s on 16 vCPUs (Intel Xeon).", "r²SCAN+rVV10 potentials and edges of a bulk crystal in our DFT code (5 atoms): 5 s on 16 vCPUs (AMD EPYC).", "HSE06 band edges of a bulk crystal in our DFT code (5 atoms): 9 s on 16 vCPUs (AMD EPYC).", "r²SCAN+rVV10 relaxation of a slab in our DFT code, 5 runs (45 to 155 atoms): 66 to 1,827 s each on 16 vCPUs (Intel Xeon).", "r²SCAN+rVV10 single point of a slab in our DFT code, 2 runs (155 atoms): 785 to 1,206 s each on 60 vCPUs (AMD EPYC, Intel Xeon).", "r²SCAN+rVV10 single point of a slab in our DFT code, 3 runs (45 to 110 atoms): 219 to 322 s each on 16 vCPUs (Intel Xeon)."]}